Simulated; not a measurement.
{"property": "nucleation of a metal on a surface: a small cluster, flat against heaped", "metal": "Nb", "atoms": 4, "substrate": "Ir(111)", "series": ["Nb clusters on Ir(111), by the number of atoms", "Clusters of 4 atoms on Ir(111), by the metal", "Clusters of 4 Nb atoms, by the substrate"], "slab": "The slab was cut from the bulk crystal, and its lowest 32 atoms are held. Its cell has 64 atoms.", "method": "Plane-wave PAW DFT, with a dipole correction, a 3×3 k-mesh and 0.15 eV of Gaussian smearing, from which the energies are extrapolated to none. r²SCAN+rVV10 (cutoff 570 eV) chose the structures. RPBE (420 eV) and PBEsol (420 eV) relaxed those again wherever they give a value, with no wider search. Each of these has its own lattice constant. In the DFT code each final energy had a search for lower electronic states with collinear spins, which doesn't try every magnetic order. There is no spin–orbit, zero-point or thermal term, and no vibrations were calculated. The free atom is in each method's lowest state, which needn't be the real atom's.", "search": "The learned potentials PET-MAD-S v1.6.0 and PET-OMat-S v1.0.0 (with D3) relaxed 200 random, grown and altered starts, and any that split or came within 4.3 Å of its periodic image was dropped. r²SCAN+rVV10 at 450 eV on a 2×2 k-mesh shifted off Γ began to relax 12 of their low structures, and went on with 6, of which 3 had the full settings. A potential also chose some of the relaxations' steps, but every structure here ends on DFT's own forces (at most 0.06 eV/Å, or 0.08 in the other relaxed methods).", "definitions": "A cluster is heaped if an atom sits on top of others, or stands over 1.2 Å above one and clearly further from the slab, so an upright one counts. Any other is called flat, and can be tilted, puckered or even three-dimensional. Either may be a saddle. One under which a bond of the slab has parted counts apart, as reacted. Reactions, alloying and defects weren't searched for. But for their difference, the energies are of the lower of flat and heaped, and a positive binding is a gain.", "known_errors": "This method missed our own marks against measurements. In r²SCAN+rVV10, dimers' binding on metals had a median error of 47% (0.09 eV; always guessing the measured median gives 34%), too strong in 6 of 14, with the right sign in 10 of 11 changes over 0.1 eV. Lone atoms' binding, nearly all on metals, had a median error of 26% (0.53 eV; always guessing the measured median gives 15%), too strong in 21 of 26, with the right sign in 48 of 62 changes over 0.1 eV. Whether the flat cluster of six is the lower gave the observed wetting in 50 of 59 pairs, and wrongly said 'wets' in 9 and 'does not wet' in 0, while guessing that metals alone are wetted gets 50. No nitride, silica or passivated face was among these. A search of twice the effort from another seed, on 25 random pairs of this sort, ended over 0.1 eV lower for 8 of 129 structures and as much higher for 1 (by at most 1.2 eV, or 11% of that one's binding against free atoms). It found 6 forms that the first hadn't, and missed 3. With a denser mesh (and a metal one layer thicker) or a wider sheet, the binding per atom of 12 clusters of four against free atoms moved by at most 0.09 eV (2%). Heaped less flat moved by at most 0.11 eV (10% of its mean size), but for one case whose new search missed the lowest heap, by 2.0 eV.", "doubts": ["Some of these results are doubtful; see the notes after them."], "energies_eV": {"heaped less flat, for the whole cluster (positive if flat is lower)": {"r²SCAN+rVV10": 1.44, "RPBE": 1.09, "PBEsol": 1.3}, "binding per atom, against lone adatoms": {"r²SCAN+rVV10": -0.36, "RPBE": -0.35, "PBEsol": -0.3}, "binding of the last atom, against a lone adatom": {"r²SCAN+rVV10": -0.38, "RPBE": -0.41, "PBEsol": -0.3}, "energy per atom over the bulk metal": {"r²SCAN+rVV10": 0.04, "RPBE": 0.16, "PBEsol": 0.22}, "binding per atom, against free atoms": {"r²SCAN+rVV10": 6.72, "RPBE": 6.23, "PBEsol": 7.49}, "binding against two clusters, of 2 and 2 atoms": {"r²SCAN+rVV10": -0.38, "RPBE": -0.41, "PBEsol": -0.21}}, "agreement_on_the_sign": {"heaped less flat, for the whole cluster (positive if flat is lower)": "all 3 methods agree", "binding per atom, against lone adatoms": "all 3 methods agree"}, "structures_in_r²SCAN+rVV10": {"surface_cell_ang": [[10.84, 0.0], [5.42, 9.39]], "flat": {"shape": "planar", "raised_atoms": 0, "distances_between_neighbours_ang": [2.85, 2.87, 2.87, 2.99, 2.99], "each_atom's_nearest_in_the_slab_ang": ["Ir 2.54, Ir 2.58, Ir 2.58", "Ir 2.51, Ir 2.51, Ir 2.51", "Ir 2.54, Ir 2.58, Ir 2.58", "Ir 2.41, Ir 2.41, Ir 2.68"], "heights_over_the_clean_slab's_highest_atom_but_H_ang": [2.11, 2.03, 2.11, 1.98], "largest_move_of_a_slab_atom_but_H_ang": 0.14, "bader_charge_e": 3.21, "atoms'_Hirshfeld_moments_muB": [0.4, 0.8, 0.4, -0.3], "moment_of_the_cell_muB": 1.8, "work_function_eV": 3.38, "binding_within_the_cluster_lifted_off_and_frozen_eV": 7.86, "binding_of_that_frozen_cluster_to_the_slab_eV": 19.04, "distance_to_its_periodic_image_ang": 6.9, "atoms_from_its_middle_ang": ["Nb -0.74 -1.21 0.05", "Nb -2.19 1.26 -0.02", "Nb 0.68 1.25 0.05", "Nb 2.25 -1.30 -0.08"], "nearest_slab_atoms_ang": ["Ir 1.94 -2.78 -1.95", "Ir 3.38 -0.29 -1.95", "Ir -0.76 2.06 -1.93", "Ir -2.17 -0.37 -1.93", "Ir -3.55 2.05 -1.98", "Ir -0.80 -2.75 -1.97", "Ir 1.98 2.06 -1.97", "Ir 0.60 -0.35 -1.97"]}, "heaped": {"shape": "three-dimensional", "raised_atoms": 1, "distances_between_neighbours_ang": [2.54, 2.54, 2.54, 3.0, 3.0, 3.0], "each_atom's_nearest_in_the_slab_ang": ["Ir 2.53, Ir 2.54, Ir 2.54", "Ir 4.10", "Ir 2.53, Ir 2.54, Ir 2.54", "Ir 2.53, Ir 2.54, Ir 2.54"], "heights_over_the_clean_slab's_highest_atom_but_H_ang": [2.08, 3.94, 2.08, 2.08], "largest_move_of_a_slab_atom_but_H_ang": 0.19, "bader_charge_e": 2.65, "atoms'_Hirshfeld_moments_muB": [0.0, 1.3, 0.0, 0.0], "moment_of_the_cell_muB": 1.6, "work_function_eV": 3.68, "binding_within_the_cluster_lifted_off_and_frozen_eV": 10.26, "binding_of_that_frozen_cluster_to_the_slab_eV": 15.2, "distance_to_its_periodic_image_ang": 7.8, "atoms_from_its_middle_ang": ["Nb -1.50 0.87 -0.47", "Nb 0.00 0.00 1.39", "Nb 0.00 -1.73 -0.46", "Nb 1.50 0.87 -0.46"], "nearest_slab_atoms_ang": ["Ir -2.77 1.60 -2.52", "Ir 2.77 1.60 -2.52", "Ir 0.00 -3.20 -2.52", "Ir 1.41 -0.82 -2.37", "Ir -1.41 -0.82 -2.37", "Ir 0.00 1.63 -2.37"]}}, "lone_adatom": {"binding_against_the_free_atom_eV": {"r²SCAN+rVV10": 7.09, "RPBE": 6.58, "PBEsol": 7.79}, "in_r²SCAN+rVV10": {"each_atom's_nearest_in_the_slab_ang": ["Ir 2.40, Ir 2.40, Ir 2.40"], "heights_over_the_clean_slab's_highest_atom_but_H_ang": [1.82], "largest_move_of_a_slab_atom_but_H_ang": 0.15, "bader_charge_e": 1.2, "atoms'_Hirshfeld_moments_muB": [0.0], "moment_of_the_cell_muB": 0.0, "work_function_eV": 4.34}}, "free_atom's_unpaired_electrons": {"r²SCAN+rVV10": 5.0, "RPBE": 5.0, "PBEsol": 5.0}, "bulk_metal_cohesive_energy_eV": {"r²SCAN+rVV10": 6.76, "RPBE": 6.39, "PBEsol": 7.7}, "clean_slab_in_r²SCAN+rVV10": {"work_function_eV": 5.57}, "other_runs": "Those of the lone adatom, the clean slab and the other references are in this pair's record of two atoms, and each smaller cluster's in its own.", "notes_on_the_results": {"doubts": ["The program questioned the state or energy of the free atom in PBEsol (fractionally_occupied_shell)."]}, "run_times": ["search for a cluster's structures on the learned potential PET-MAD-S v1.6.0 (68 atoms): 344 s on 8 vCPUs (Intel Xeon).", "search for a cluster's structures on the learned potential PET-OMat-S v1.0.0 (68 atoms): 238 s on 8 vCPUs (AMD EPYC).", "r²SCAN+rVV10 points of a first look at a cluster (first steps chosen on PET-MAD-S v1.6.0, corrected to them), in the DFT code, 7 runs (68 atoms): 18 to 28 s each on one H100.", "r²SCAN+rVV10 points of a first look at a cluster (first steps chosen on PET-OMat-S v1.0.0, corrected to them), in the DFT code, 5 runs (68 atoms): 15 to 19 s each on one H100.", "r²SCAN+rVV10 points that relax a cluster (first steps chosen on PET-OMat-S v1.0.0, corrected to them), in the DFT code, 2 runs (68 atoms): 19 to 32 s each on one H100.", "r²SCAN+rVV10 points that relax a cluster, with the search for lower states (first steps chosen on PET-MAD-S v1.6.0, corrected to them), in the DFT code (68 atoms): 167 s on one H100.", "r²SCAN+rVV10 points that relax a cluster, with the search for lower states (first steps chosen on PET-OMat-S v1.0.0, corrected to them), in the DFT code, 2 runs (68 atoms): 135 to 174 s each on one H100.", "RPBE points that relax a cluster, with the search for lower states (first steps chosen on PET-MAD-S v1.6.0, corrected to them), in the DFT code (68 atoms): 51 s on one H100.", "PBEsol points that relax a cluster, with the search for lower states (first steps chosen on PET-MAD-S v1.6.0, corrected to them), in the DFT code (68 atoms): 47 s on one H100.", "r²SCAN+rVV10 single points of a cluster lifted off its slab, with the search for lower states, in the DFT code, 2 runs (4 atoms): 22 to 28 s each on one H100.", "RPBE points that relax a cluster, with the search for lower states (first steps chosen on PET-OMat-S v1.0.0, corrected to them), in the DFT code (68 atoms): 33 s on one H100.", "PBEsol points that relax a cluster, with the search for lower states (first steps chosen on PET-OMat-S v1.0.0, corrected to them), in the DFT code (68 atoms): 32 s on one H100."]}